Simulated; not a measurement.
{"formula": "Ta4CP2", "space_group": "P-62m", "property": "Bader charges", "method": {"name": "r²SCAN, with Bader's analysis of the density", "program": "our DFT code", "known_error": "In our tests on over 100 crystals, our DFT code's and VASP's mean charges of an element differed by 0.01 e in the median, and by about 0.3 e at most, in perchlorates, where our DFT code's match a calculation with all the electrons."}, "notes": ["Sites are numbered by element in the order of the structure's list, and are given only where an element's atoms differ by 0.05 e or more.", "A Bader charge is not an oxidation state: in a salt it's usually smaller, and in an alloy it also counts how the atoms share the space.", "Our own script averages the atoms' charges, and gives any maximum of the density on a bond between two like atoms of a non-metal or metalloid to those atoms.", "Electrons between the atoms, as in an electride, count as an atom's unless the density has a maximum there.", "The values leave out spin–orbit coupling."], "values": {"mean_charges_e": {"Ta": 1.3, "C": -2.01, "P": -1.59}, "charges_of_unlike_sites_e": {"Ta1": 1.56, "Ta2": 1.2, "Ta3": 1.22, "P1": -1.36, "P2": -1.75, "P3": -1.57}, "mean_basin_volumes_Å3": {"Ta": 13.4, "C": 11.2, "P": 17.6}}, "structure": {"cell": {"a": 10.21, "c": 3.328}, "sites": [["Ta", "3f", 0.1848, 0, 0], ["Ta", "3f", 0.4683, 0, 0], ["Ta", "6k", 0.2085, 0.755, 0.5], ["C", "3g", 0.3286, 0, 0.5], ["P", "1b", 0, 0, 0.5], ["P", "2c", "1/3", "2/3", 0], ["P", "3f", 0.7191, 0, 0]], "relaxed_in": "r²SCAN", "starting_structure": "a guess, made by putting other elements into another crystal's structure, and relaxing or resizing it with learned potentials"}, "ground_state": {"method": "r²SCAN", "program": "our DFT code", "energy_above_hull_meV_per_atom": 72, "magnetic_order": "none"}, "run_times": {"this_property": ["Our DFT code, r²SCAN single point with Bader charges (21 atoms, 375 k-points): 35 s on 16 vCPUs (Intel Xeon)."]}}